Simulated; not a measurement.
{"series": "Adsorption of compounds of W on hydroxylated monoclinic HfO₂(-111), with 2.3 terminal OH, 2.3 bridging OH and 2.3 H₂O per nm²", "what_changes": "the ligands", "about": "These values are gathered from the members' own records, and the series may have further members that aren't given here. A pair of members is compared in the methods that have both. The methods disagree on it if two put it in opposite orders, each by more than any stated margin, and it's otherwise too close to tell if one is within that margin. Signs are counted likewise. A percentage is null where the mean size is within the margin. Agreement between methods doesn't show that they're right.", "quantities": [{"quantity": "adsorption energy, in eV", "methods_and_checks": ["Plane-wave PAW DFT, with one adsorbate in a periodic slab's cell. A learned potential proposed the poses, r²SCAN+rVV10 relaxed the best, and the other functionals took its lowest structure, which they relaxed again on metals and left as it was elsewhere, so another form may be lower in them. Each value is for the lowest structure found in which the adsorbate stays whole, counted from the clean slab and the free adsorbate, and is negative for binding. A member that reacted in every start, or in effect in its lowest structure, is missing. Reactions weren't searched for and no barrier was calculated, so a member with no remark on a lower product may be only metastable too. Members can also differ in their cell, as each one's coverage shows, and unlike surfaces in their slab's thickness and in how fully they're ended."], "members": [{"member": "WCl5", "note": "0.8 per nm²; W bonded to the surface's O at 1.76 Å, hydrogen-bonded, with 1 O–H bond of the slab opened; its class is unchecked against measurements", "r²SCAN+rVV10": -3.24, "rev-vdW-DF2": -2.7, "RPBE-D3": -2.71, "HSE06-D3": -3.59, "ωB97M-V": -3.41}, {"member": "WF6", "note": "0.8 per nm²; W bonded to the surface's O at 1.95 Å, hydrogen-bonded, with 1 Hf–O bond of the slab opened; its class is unchecked against measurements", "r²SCAN+rVV10": -2.77, "rev-vdW-DF2": -1.97, "RPBE-D3": -1.28, "HSE06-D3": -2.58, "ωB97M-V": -2.72}, {"member": "W(CO)6", "note": "0.8 per nm²; O bonded to the surface's Hf at 2.57 Å, hydrogen-bonded; its class is unchecked against measurements", "r²SCAN+rVV10": -0.68, "rev-vdW-DF2": -0.49, "RPBE-D3": -0.5, "HSE06-D3": -0.79, "ωB97M-V": -0.7}, {"member": "W(NtBu)2(NMe2)2", "note": "0.6 per nm²; N partly bonded to the surface's Hf at 3.06 Å, hydrogen-bonded; its class is unchecked against measurements", "r²SCAN+rVV10": -1.15, "rev-vdW-DF2": -0.79, "RPBE-D3": -1.08, "HSE06-D3": -1.29, "ωB97M-V": -1.17}], "agreement": {"margin": 0.05, "all methods": {"on_each_member's_sign": {"agree": 4, "disagree": 0}, "on_each_pair's_order": {"agree": 6, "disagree": 0}}, "rev-vdW-DF2 against r²SCAN+rVV10": {"on_each_member's_sign": {"agree": 4, "disagree": 0}, "on_each_pair's_order": {"agree": 6, "disagree": 0}, "mean_difference": 0.473, "mean_absolute_difference_as_percent_of_the_mean_size": 24.1, "mean_absolute_difference_in_changes_between_members_as_percent_of_their_mean_size": 21.6}, "RPBE-D3 against r²SCAN+rVV10": {"on_each_member's_sign": {"agree": 4, "disagree": 0}, "on_each_pair's_order": {"agree": 6, "disagree": 0}, "mean_difference": 0.568, "mean_absolute_difference_as_percent_of_the_mean_size": 29.0, "mean_absolute_difference_in_changes_between_members_as_percent_of_their_mean_size": 49.6}, "HSE06-D3 against r²SCAN+rVV10": {"on_each_member's_sign": {"agree": 4, "disagree": 0}, "on_each_pair's_order": {"agree": 6, "disagree": 0}, "mean_difference": -0.102, "mean_absolute_difference_as_percent_of_the_mean_size": 10.1, "mean_absolute_difference_in_changes_between_members_as_percent_of_their_mean_size": 17.7}, "ωB97M-V against r²SCAN+rVV10": {"on_each_member's_sign": {"agree": 4, "disagree": 0}, "on_each_pair's_order": {"agree": 6, "disagree": 0}, "mean_difference": -0.04, "mean_absolute_difference_as_percent_of_the_mean_size": 3.3, "mean_absolute_difference_in_changes_between_members_as_percent_of_their_mean_size": 7.1}}}]}